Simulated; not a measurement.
{"formula": "Ca6Ag16P", "space_group": "Im-3m", "property": "orbital make-up of the electronic states", "method": {"name": "r²SCAN, with Löwdin's projections of the states", "program": "our DFT code", "known_error": "In our tests on 61 crystals, our DFT code and VASP agreed within 0.05 eV on a centre and 1 point on a share nine times in ten, but another choice of orbitals often changes a share by 10 to 60% of itself, and typically moves a centre by 0.1 eV, or by 0.3 for an early metal's d and 0.7 for a metal's p."}, "notes": ["Our DFT code projects the states on free atoms' orbitals, made orthogonal by Löwdin's method, and our own script averages over energy, so counts and shares are approximate.", "A shell's centre is the mean energy of the middle 80% of its filled states, over all its element's atoms, and its marks are the means around their 10% and 90% points. Its count includes its share of the bonds, so a formally empty shell has one too.", "Energies are from the Fermi level, and states are counted down to −12 eV, or −17 for P 3p. A shell may have gaps between its marks, so its centre is a mean and needn't be a level. Weight in a distant band can pull a mark far out, and the centre too.", "Densities of states are of both spins, and are converged to about 5%, except beside narrow peaks and in dips. Those at the Fermi level are averaged over about 0.1 eV, so beside a steep edge they take in its tail.", "The empty d shell of Ca is projected on for the shares, and not for the counts.", "The d shell of Ca is wide enough to take in part of the neighbours' states, so its weight at the Fermi level can be too high."], "caution": "Some of these results are doubtful; see the notes after them.", "values": {"filled_shells": {"Ag 4d": {"electrons_per_atom": 9.9, "centre_eV": -4.97, "lower_mark_eV": -6.1, "upper_mark_eV": -3.8}, "P 3p": {"electrons_per_atom": 5.0, "centre_eV": -2.55, "lower_mark_eV": -3.3, "upper_mark_eV": -1.7}}, "states_at_the_fermi_level_per_eV_per_atom": 0.39, "mean_states_per_eV_per_atom_in_ranges_from_the_fermi_level": {"−1.5 to 0 eV": 0.26, "−0.3 to 0 eV": 0.3, "0 to 0.3 eV": 0.34, "0 to 1.5 eV": 0.48}, "shares_at_the_fermi_level_percent": {"Ca 3d": 25, "Ag 4d": 7, "P 3p": 2, "the rest": 66}, "states_at_the_fermi_level_per_eV_per_atom_of_its_element": {"Ca 3d": 0.37, "Ag 4d": 0.04, "P 3p": 0.2}}, "structure": {"cell": {"a": 9.953}, "sites": [["Ca", "12e", 0.2817, 0, 0], ["Ag", "8c", 0.25, 0.25, 0.25], ["Ag", "24h", 0, 0.3404, 0.3404], ["P", "2a", 0, 0, 0]], "relaxed_in": "r²SCAN", "starting_structure": "a guess, made by putting other elements into another crystal's structure, and relaxing or resizing it with learned potentials"}, "ground_state": {"method": "r²SCAN", "program": "our DFT code", "energy_above_hull_meV_per_atom": 0, "magnetic_order": "none"}, "notes_on_the_results": {"notes": ["Within 1.5 eV of the Fermi level the density of states, per eV and atom and averaged over about 0.1 eV, is highest (0.65) at +1.10 eV. Within 1.5 eV of the Fermi level it is lowest (0.20) at −0.90 eV.", "The rest of the states lies in shells that aren't named, such as most elements' outer s, or in no orbital, as between the atoms. At the Fermi level it is so large that the named shells are a poor description. Most metals' empty p shells aren't projected on, so their neighbours' counts and shares take in part of that weight."]}, "run_times": {"this_property": ["Our DFT code, r²SCAN single point with density of states, 2 runs (23 atoms, 5×5×5 k-mesh, 10×10×10 k-mesh for the density of states): 60 to 72 s each on 16 vCPUs (Intel Xeon).", "Of these, the runs added for the analysis of the shells (methods run: r²SCAN) used 16 vCPU-minutes.", "Of these, the runs added for the analysis of the Fermi level (methods run: r²SCAN) used 19 vCPU-minutes.", "A calculation may also rest on runs that weren't added for it."]}}